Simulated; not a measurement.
{"formula": "RhClF8", "space_group": "P-1", "property": "orbital make-up of the electronic states", "method": {"name": "r²SCAN+rVV10, with Löwdin's projections of the states", "program": "our DFT code", "known_error": "In our tests on 61 crystals, our DFT code and VASP agreed within 0.05 eV on a centre and 1 point on a share nine times in ten, but another choice of orbitals often changes a share by 10 to 60% of itself, and typically moves a centre by 0.1 eV, or by 0.3 for an early metal's d and 0.7 for a metal's p."}, "notes": ["Our DFT code projects the states on free atoms' orbitals, made orthogonal by Löwdin's method, and our own script averages over energy, so counts and shares are approximate.", "A shell's centre is the mean energy of the middle 80% of its filled states, over all its element's atoms, and its marks are the means around their 10% and 90% points. Its count includes its share of the bonds, so a formally empty shell has one too.", "What a shell has below the lowest energy that is counted, as in the 2s bands of N, O and F, is left out, so its count can be short.", "Energies are from the valence-band top, and states are counted down to −12 eV. A shell may have gaps between its marks, so its centre is a mean and needn't be a level. Weight in a distant band can pull a mark far out, and the centre too.", "The shares of the highest filled and the lowest empty state are means over any states that are degenerate with them. Those within 0.3 eV can differ, since a flatter band nearby can outweigh that state.", "The rest of the states lies in shells that aren't named, such as most elements' outer s, or in no orbital, as between the atoms. Most metals' empty p shells aren't projected on, so their neighbours' counts and shares take in part of that weight.", "The remaining notes are on the crystal's structure and ground state.", "Without a U, the gap in r²SCAN+rVV10 of a compound with moments on an open d shell can be several times too narrow.", "r²SCAN+rVV10 can choose the wrong magnetic order, or give one to a crystal that really has none."], "caution": "The crystal's structure or ground state is in some doubt; see the notes after the results.", "structure": {"cell": {"a": 5.287, "b": 5.377, "c": 9.739, "alpha": 80.6, "beta": 78.12, "gamma": 87.87}, "sites": [["Rh", "1a", 0, 0, 0], ["Rh", "1b", 0, 0, 0.5], ["Cl", "2i", 0.3162, 0.6133, 0.2477], ["F", "2i", 0.1083, 0.6696, 0.0712], ["F", "2i", -0.0202, 0.7357, 0.3934], ["F", "2i", 0.2178, 0.1346, 0.0968], ["F", "2i", 0.1378, 0.7782, 0.6282], ["F", "2i", 0.3281, 0.0833, 0.3894], ["F", "2i", 0.2681, 1.0165, 0.8456], ["F", "2i", 0.5358, 0.4213, 0.6229], ["F", "2i", 0.4507, 0.4937, 0.8598]], "relaxed_in": "r²SCAN+rVV10", "starting_structure": "a guess, made by putting other elements into another crystal's structure, and relaxing or resizing it with learned potentials"}, "values": {"filled_shells": {"Rh 4d": {"electrons_per_atom": 6.3, "centre_eV": -4.59, "lower_mark_eV": -6.7, "upper_mark_eV": -0.4}, "Cl 3p": {"electrons_per_atom": 3.4, "centre_eV": -5.61, "lower_mark_eV": -8.9, "upper_mark_eV": -1.2}, "F 2p": {"electrons_per_atom": 5.4, "centre_eV": -3.73, "lower_mark_eV": -6.8, "upper_mark_eV": -1.8}}, "shares_within_0.3_eV_of_the_valence_band_top_percent": {"F 2p": 49, "Rh 4d": 48, "Cl 3p": 1, "the rest": 2}, "shares_within_0.3_eV_of_the_conduction_band_bottom_percent": {"Rh 4d": 56, "F 2p": 42, "the rest": 2}, "shares_of_the_highest_filled_state_percent": {"F 2p": 49, "Rh 4d": 47, "Cl 3p": 1, "the rest": 2}, "shares_of_the_lowest_empty_state_percent": {"Rh 4d": 56, "F 2p": 41, "Cl 3p": 1, "the rest": 2}}, "ground_state": {"method": "r²SCAN+rVV10", "program": "our DFT code", "energy_above_hull_meV_per_atom": 0, "magnetic_order": "antiferromagnetic"}, "notes_on_the_results": {"notes": ["The remaining notes are on the crystal's structure and ground state.", "The crystal's relaxation moved far from the starting structure.", "The ground state leaves out spin–orbit coupling, which is strong on Rh, and can change or remove the moments, and with them the order and any gap."]}, "run_times": {"this_property": ["Our DFT code, r²SCAN+rVV10 single point with density of states (40 atoms, 48 k-points, 384-point k-mesh for the density of states, spin-polarised): 3.2 min on 16 vCPUs (Intel Xeon)."]}}